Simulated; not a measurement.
{"formula": "PtP2O6", "space_group": "Pmna", "property": "lattice thermal conductivity", "of": {"temperature_K": 600}, "method": {"name": "the phonons' Boltzmann equation with three-phonon, four-phonon and isotope scattering, and wave-like tunnelling between branches, on forces from r²SCAN", "program": "The DFT code, phono3py 4.13 and FourPhonon 1.3, with our own scripts for the force constants", "known_error": "In our test of r²SCAN near 300 K on 44 crystals that are bonded in three dimensions, it lay typically 13% above single crystals' measured values and 50% above polycrystals', and one in ten was off by a factor of 2."}, "notes": ["The crystal is taken as perfectly ordered, and any mixing of its elements on one kind of site, as in a solid solution, would usually lower the conductivity, and greatly if their masses differ widely.", "The conductivity is a mean over directions, for the perfect lattice as it is at 0 K, whether or not that survives to this temperature.", "The force constants were fitted to the forces in 78 randomly displaced supercells, with Born charges found by perturbation theory with r²SCAN.", "The strongest bonds set the cubic forces' share, which says little of a loosely held atom.", "The carriers' medians are weighted by the heat that each mode carries, and that of the free path needn't be the product of the other two. These medians follow whichever modes still carry the heat, so more scattering can raise them.", "Branches are counted from the lowest at each wavevector.", "The phonons' mesh has 363 wavevectors, and a listed mode's share of the heat is that of all its equivalent wavevectors together. The modes nearest Γ also stand for the longer waves that the mesh misses, so their shares, and those of the lowest frequencies, depend on the mesh. The four-phonon rates are sampled at random, so the lifetime and share of a mode that is scattered mostly that way can be far off.", "Tunnelling between branches is in the conductivity, and is left out of the shares of the heat and of the medians.", "An element's sites are numbered in the order in which the structure lists them.", "Wavevectors q are in the reciprocal axes of the conventional cell.", "The values leave out spin–orbit coupling.", "The remaining notes are on the crystal's structure and ground state.", "In our tests on compounds of Rh, Ir, Pd, Pt or Au with oxygen or a halogen, the gap in r²SCAN was typically 30 to 50% narrower than HSE06's, which may itself be too wide.", "With spin–orbit coupling a gap in r²SCAN is usually too narrow, so it needn't be nearer the real one than the gap without."], "caution": "Some of these results are doubtful; see the notes after them.", "structure": {"cell": {"a": 12.47, "b": 4.584, "c": 4.286}, "sites": [["Pt", "2a", 0, 0, 0], ["P", "4f", 0.1723, 0.5, 0], ["O", "4g", 0.25, 0.3531, 0.25], ["O", "8i", 0.114, 0.264, 0.8277]], "relaxed_in": "r²SCAN", "starting_structure": "a guess, made by putting other elements into another crystal's structure, and relaxing or resizing it with learned potentials"}, "values": {"conductivity_W_per_m_K": 7.9, "conductivity_by_axis_W_per_m_K": {"a": 6.1, "b": 11, "c": 6.4}, "isotopically_pure_conductivity_W_per_m_K": 7.9, "conductivity_in_100_nm_grains_W_per_m_K": 5.6, "conductivity_by_axis_within_one_100_nm_grain_W_per_m_K": {"a": 4.2, "b": 8.0, "c": 4.7}, "frequency_below_which_heat_is_carried_in_100_nm_grains_cm-1": {"50%": 80, "90%": 223}, "percent_of_heat_by_the_lowest_three_branches_in_100_nm_grains": 41, "lattice_thermal_diffusivity_mm2_per_s": 3.1, "isochoric_heat_capacity_MJ_per_m3_K": 2.57, "heat_carriers": {"median_free_path_nm": 28, "median_speed_km_per_s": 2.6, "median_lifetime_ps": 11, "percent_of_heat_capacity_that_carries_half_the_heat": 2.2}, "frequency_below_which_heat_is_carried_cm-1": {"50%": 65, "90%": 197}, "percent_of_heat_by_frequency_cm-1": {"0 to 50": 33, "50 to 100": 38, "100 to 150": 11, "150 to 200": 8, "200 to 250": 3, "250 to 300": 0, "300 to 350": 1, "350 to 400": 1, "over 400": 5}, "percent_of_heat_by_branch": {"1": 19, "2": 17, "3": 16, "4": 9, "5": 10, "6": 3, "7 to 54": 27}, "modes_that_carry_the_most_heat": [{"branch": 3, "at": "q = (0, 1/11, 0)", "equivalent_wavevectors": 2, "frequency_cm-1": 25, "speed_km_per_s": 3.9, "lifetime_ps": 94, "percent_of_heat": 2.6}, {"branch": 3, "at": "q = (1/3, 0, 1/11)", "equivalent_wavevectors": 4, "frequency_cm-1": 53, "speed_km_per_s": 5.0, "lifetime_ps": 19, "percent_of_heat": 2.1}, {"branch": 4, "at": "q = (1/3, 0, 0)", "equivalent_wavevectors": 2, "frequency_cm-1": 51, "speed_km_per_s": 5.6, "lifetime_ps": 22, "percent_of_heat": 2.1}, {"branch": 1, "at": "q = (1/3, 1/11, 1/11)", "equivalent_wavevectors": 8, "frequency_cm-1": 30, "speed_km_per_s": 2.4, "lifetime_ps": 42, "percent_of_heat": 1.8}, {"branch": 1, "at": "q = (0, 1/11, 1/11)", "equivalent_wavevectors": 4, "frequency_cm-1": 22, "speed_km_per_s": 3.0, "lifetime_ps": 51, "percent_of_heat": 1.7}, {"branch": 2, "at": "q = (0, 1/11, 1/11)", "equivalent_wavevectors": 4, "frequency_cm-1": 27, "speed_km_per_s": 2.5, "lifetime_ps": 70, "percent_of_heat": 1.6}, {"branch": 3, "at": "q = (0, 0, 1/11)", "equivalent_wavevectors": 2, "frequency_cm-1": 25, "speed_km_per_s": 2.9, "lifetime_ps": 92, "percent_of_heat": 1.6}, {"branch": 3, "at": "q = (0, 1/11, 1/11)", "equivalent_wavevectors": 4, "frequency_cm-1": 30, "speed_km_per_s": 3.0, "lifetime_ps": 48, "percent_of_heat": 1.6}], "heat_capacity_weighted_anharmonic_linewidth_percent_of_frequency": 2.2, "cubic_forces_at_classical_thermal_displacements_percent_of_harmonic": 18, "four_phonon_percent_of_heat_carrying_phonons_scattering": 24, "tunnelling_percent_of_conductivity": 4}, "ground_state": {"method": "r²SCAN", "program": "dft", "energy_above_hull_meV_per_atom": 0, "magnetic_order": "none"}, "notes_on_the_results": {"notes": ["The conductivity would be 35% higher without four-phonon scattering, and 2% lower in the relaxation-time approximation.", "Our own correction for the longest sound waves, which phono3py's mesh samples poorly, gives 10% of the conductivity.", "The grains' walls are taken to scatter every phonon. The conductivity in grains includes 0.33 W/(m K) of tunnelling, which was calculated again with the walls' scattering added to the modes' widths. The values by axis within one grain include tunnelling.", "Tunnelling isn't calculated again for the mean values without four-phonon scattering and with one isotope of each element, but is held at 0.32 W/(m K).", "By the fitted force constants, the lowest optical mode at Γ is 53 cm⁻¹, moving the atoms mostly along c, with 59% of its kinetic energy on O (33% on O1 and 26% on O2) and 41% on P; and the lowest mode of the waves that double the cell, at q = (1/2, 0, 0), is 21 cm⁻¹, moving the atoms mostly along c, with 43% of its kinetic energy on Pt, 35% on O (22% on O2 and 13% on O1) and 22% on P. Under 40 cm⁻¹ the fit can be off by tens of cm⁻¹, and can hide a weak instability. A mode can be low because its atoms are heavy, so these shares needn't show which atom is held most loosely.", "In its harmonic spectrum, by frozen waves, a mode at Γ or on the zone's boundary is too soft, beside the calculation's noise, to be sure of its frequency or that it's real."]}, "run_times": {"this_property": ["Drawing of randomly displaced supercells: 2 s on 4 vCPUs (AMD EPYC).", "r²SCAN single point, 54 runs: from 7 s (72 atoms, 4 k-points) to 21 s (90 atoms, 2×2×2 k-mesh) on 16 vCPUs (AMD EPYC), summing to 9.3 min.", "r²SCAN single point, 28 runs: from 12 s (54 atoms, 4 k-points) to 22 s (72 atoms, 3 k-points) on 4 vCPUs (AMD EPYC), summing to 7.2 min.", "r²SCAN DFPT permittivity and Born charges with their ground state (18 atoms, 40 k-points, further k-points of its own for the field's response): 14 s on 16 vCPUs (AMD EPYC).", "phono3py and FourPhonon, phonon Boltzmann transport with three-phonon scattering and randomly sampled four-phonon processes, after a fit of force constants to given forces (18 atoms, 363 three-phonon q-points): 3.7 min on 16 vCPUs (AMD EPYC).", "Together these used 4.0 vCPU-hours."]}}